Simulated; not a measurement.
{"property": "wetting of a surface by a metal: the energies of its first pseudomorphic layers", "metal": "Zr", "substrate": "bare TiC(100)", "series": ["Whole layers on bare TiC(100), by the metal", "Whole layers of Zr, by the substrate"], "slab": "The slab was cut from the bulk crystal, with 4 atomic layers. The lowest 2 are held at the bulk's places. Its cell has 8 atoms. ", "method": "Plane-wave PAW DFT, with a dipole correction, a 16×16 k-mesh shifted off Γ and 0.15 eV of Gaussian smearing, from which the energies are extrapolated to none. r²SCAN+rVV10 (cutoff 450 eV) chose the structures. PBEsol (420 eV), rev-vdW-DF2 (420 eV) and RPBE (420 eV) relaxed those again wherever they give a value, with no wider search. All are on r²SCAN+rVV10's lattice. In the DFT code each final energy had a search for lower electronic states with collinear spins, which doesn't try every magnetic order. There is no spin–orbit, zero-point or thermal term, and no vibrations were calculated. The free atom is in each method's lowest state, which needn't be the real atom's.", "search": "Each layer has one atom in the face's smallest cell. It was relaxed from several symmetric places on each of the lowest stacks so far. Each method then relaxed the best again from a shifted start with no symmetry, while the other places may be saddles. The face's smallest cell allows nothing with a longer period, such as a slightly denser or looser layer, a dislocation, a ripple, or an alloy or antiferromagnetic order within a layer, any of which could lie lower. The clean face is unreconstructed too, which favours wetting where the real one reconstructs.", "definitions": "A layer's energy is the best stack's with it less the best without it, for each atom, over the unstrained bulk metal. If the first is negative, a whole layer is lower than large islands on this bare surface, so the metal wets it in equilibrium. If it's positive, this pseudomorphic layer alone doesn't wet.", "known_errors": "This method missed our own mark against measurements. In r²SCAN+rVV10 the first layer's sign gave the observed growth in 29 of 35 pairs, and wrongly said 'wets' in 1 and 'does not wet' in 5, while guessing that metals alone are wetted gets 29. Most of the latter misses are cobalt's. Real growth needn't be in equilibrium, and no nitride or carbide was among those pairs. On twelve of their own faces, metals' layers, which should be zero, were within 0.04 eV of it (about 1% of their cohesive energies). The smallest cell can hold a layer that isn't stable. ", "layers'_energies_over_the_bulk_metal_eV": {"layer 1": {"r²SCAN+rVV10": -0.12, "PBEsol": -0.16, "rev-vdW-DF2": -0.15, "RPBE": 0.0}, "layer 2": {"r²SCAN+rVV10": -0.09, "PBEsol": -0.07, "rev-vdW-DF2": -0.06, "RPBE": -0.04}, "layer 3": {"r²SCAN+rVV10": 0.09, "PBEsol": 0.04, "rev-vdW-DF2": 0.05, "RPBE": 0.09}}, "agreement_on_the_sign": {"layer 1": "too close to tell, as a value is within 0.04 eV of zero", "layer 2": "too close to tell, as a value is within 0.04 eV of zero", "layer 3": "too close to tell, as a value is within 0.04 eV of zero"}, "first_layer's_change_of_the_surface_energy_J_per_m2": {"r²SCAN+rVV10": -0.2, "PBEsol": -0.27, "rev-vdW-DF2": -0.26, "RPBE": -0.01}, "first_layer's_binding_against_free_atoms_eV": {"r²SCAN+rVV10": 6.07, "PBEsol": 6.94, "rev-vdW-DF2": 6.51, "RPBE": 5.66}, "free_atom's_unpaired_electrons": {"r²SCAN+rVV10": 4.0, "PBEsol": 4.0, "rev-vdW-DF2": 2.0, "RPBE": 2.0}, "bulk_metal_cohesive_energy_eV": {"r²SCAN+rVV10": 5.96, "PBEsol": 6.79, "rev-vdW-DF2": 6.35, "RPBE": 5.66}, "in_r²SCAN+rVV10": {"surface_cell_ang": [[2.542, -1.695], [1.695, 2.542]], "bulk_metal": "hcp, with a = 3.234 Å and c = 5.139 Å", "principal_strains_of_the_layers_percent": {"against fcc (100) at the same volume per atom": [-4.7, -4.7]}, "clean_slab": {"work_function_eV": 4.52}, "with 1 layer": {"neighbours_beneath_from_the_first_layer_up": ["1 C at 2.21 Å, and straight above C at a depth of 2.21 Å"], "top_layer's_other_places_over_this_one_eV": {"1 Ti at 2.67 Å, and straight above Ti at a depth of 2.67 Å": 1.96}, "bader_charges_from_the_first_layer_up_e": [0.37], "Hirshfeld_moments_from_the_first_layer_up_muB": [0.98], "top_layer's_d_band_centre_within_-10_to_8_eV_of_the_Fermi_level_eV": 1.63, "work_function_eV": 4.14, "atoms_ang": ["Ti 0.000 0.000 2.000", "C 2.118 0.424 2.000", "C 0.000 0.000 4.160", "Ti 2.118 0.424 4.160", "Ti 0.000 0.000 6.298", "C 2.118 0.424 6.325", "Ti 2.118 0.424 8.390", "C 0.000 0.000 8.542", "Zr 0.000 0.000 10.752"]}, "with 2 layers": {"neighbours_beneath_from_the_first_layer_up": ["1 C at 2.32 Å, and straight above C at a depth of 2.32 Å", "4 Zr at 3.09 Å, and straight above Ti at a depth of 4.70 Å"], "Hirshfeld_moments_from_the_first_layer_up_muB": [-0.12, 0.55], "top_layer's_d_band_centre_within_-10_to_8_eV_of_the_Fermi_level_eV": 1.54, "work_function_eV": 4.13, "atoms_ang": ["Ti 0.000 0.000 2.000", "C 2.118 0.424 2.000", "C 0.000 0.000 4.160", "Ti 2.118 0.424 4.160", "Ti 0.000 0.000 6.287", "C 2.118 0.424 6.329", "Ti 2.118 0.424 8.387", "C 0.000 0.000 8.552", "Zr 0.000 0.000 10.876", "Zr 2.118 0.424 13.091"]}, "with 3 layers": {"neighbours_beneath_from_the_first_layer_up": ["1 C at 2.30 Å, and straight above C at a depth of 2.30 Å", "4 Zr at 3.22 Å, and straight above Ti at a depth of 4.84 Å", "4 Zr at 3.10 Å, and straight above Zr at a depth of 4.62 Å"], "bader_charges_from_the_first_layer_up_e": [0.33, 0.28, -0.23], "Hirshfeld_moments_from_the_first_layer_up_muB": [0.08, -0.07, 0.6], "top_layer's_d_band_centre_within_-10_to_8_eV_of_the_Fermi_level_eV": 1.53, "work_function_eV": 4.11, "atoms_ang": ["Ti 0.000 0.000 2.000", "C 2.118 0.424 2.000", "C 0.000 0.000 4.160", "Ti 2.118 0.424 4.160", "Ti 0.000 0.000 6.296", "C 2.118 0.424 6.327", "Ti 2.118 0.424 8.393", "C 0.000 0.000 8.541", "Zr 0.000 0.000 10.844", "Zr 2.118 0.424 13.236", "Zr 4.237 0.847 15.464"]}}, "run_times": ["r²SCAN+rVV10 relaxation of a clean slab (8 atoms): 42 s on 16 vCPUs (AMD EPYC).", "r²SCAN+rVV10 relaxation of whole layers, with the search for lower states, in the DFT code, 7 runs (9 to 11 atoms): 118 to 978 s each on 8 vCPUs (AMD EPYC).", "r²SCAN+rVV10 relaxation of whole layers from a shifted start, with no symmetry, in the DFT code, 7 runs (9 to 11 atoms): 110 to 396 s each on 8 vCPUs (AMD EPYC).", "PBEsol relaxation of a clean slab (8 atoms): 7 s on 16 vCPUs (AMD EPYC).", "PBEsol relaxation of whole layers, with the search for lower states, in the DFT code, 3 runs (9 to 11 atoms): 54 to 101 s each on 8 vCPUs (AMD EPYC).", "PBEsol relaxation of whole layers from a shifted start, with no symmetry, in the DFT code, 3 runs (9 to 11 atoms): 85 to 142 s each on 8 vCPUs (AMD EPYC).", "rev-vdW-DF2 relaxation of a clean slab (8 atoms): 9 s on 16 vCPUs (AMD EPYC).", "rev-vdW-DF2 relaxation of whole layers, with the search for lower states, in the DFT code, 3 runs (9 to 11 atoms): 81 to 112 s each on 8 vCPUs (AMD EPYC).", "rev-vdW-DF2 relaxation of whole layers from a shifted start, with no symmetry, in the DFT code, 3 runs (9 to 11 atoms): 90 to 161 s each on 8 vCPUs (AMD EPYC).", "RPBE relaxation of a clean slab (8 atoms): 9 s on 16 vCPUs (AMD EPYC).", "RPBE relaxation of whole layers, with the search for lower states, in the DFT code, 3 runs (9 to 11 atoms): 71 to 123 s each on 8 vCPUs (AMD EPYC).", "RPBE relaxation of whole layers from a shifted start, with no symmetry, in the DFT code, 3 runs (9 to 11 atoms): 69 to 112 s each on 8 vCPUs (AMD EPYC).", "r²SCAN+rVV10 single point of a clean slab, with the search for lower states, in the DFT code (8 atoms): 41 s on 16 vCPUs (AMD EPYC).", "r²SCAN+rVV10 states of a free atom in the DFT code (1 atoms): 291 s on 8 vCPUs (AMD EPYC).", "r²SCAN+rVV10 relaxation of a bulk metal in the DFT code (2 atoms): 15 s on 8 vCPUs (AMD EPYC).", "PBEsol single point of a clean slab, with the search for lower states, in the DFT code (8 atoms): 27 s on 16 vCPUs (AMD EPYC).", "PBEsol states of a free atom in the DFT code (1 atoms): 100 s on 8 vCPUs (AMD EPYC).", "PBEsol relaxation of a bulk metal in the DFT code (2 atoms): 10 s on 8 vCPUs (AMD EPYC).", "rev-vdW-DF2 single point of a clean slab, with the search for lower states, in the DFT code (8 atoms): 26 s on 16 vCPUs (AMD EPYC).", "rev-vdW-DF2 states of a free atom in the DFT code (1 atoms): 60 s on 8 vCPUs (AMD EPYC).", "rev-vdW-DF2 relaxation of a bulk metal in the DFT code (2 atoms): 14 s on 8 vCPUs (AMD EPYC).", "RPBE single point of a clean slab, with the search for lower states, in the DFT code (8 atoms): 24 s on 16 vCPUs (AMD EPYC).", "RPBE states of a free atom in the DFT code (1 atoms): 22 s on 8 vCPUs (AMD EPYC).", "RPBE relaxation of a bulk metal in the DFT code (2 atoms): 9 s on 8 vCPUs (AMD EPYC)."]}